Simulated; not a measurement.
{"series": "Adsorption of fluorinating gases on bare monoclinic HfO₂(-111)", "what_changes": "the gas", "about": "These values are gathered from the members' own records, and the series may have further members that aren't given here. A pair of members is compared in the methods that have both. The methods disagree on it if two put it in opposite orders, each by more than any stated margin, and it's otherwise too close to tell if one is within that margin. Signs are counted likewise. A percentage is null where the mean size is within the margin. Agreement between methods doesn't show that they're right.", "quantities": [{"quantity": "adsorption energy, in eV", "methods_and_checks": ["Plane-wave PAW DFT, with one adsorbate in a periodic slab's cell. A learned potential proposed the poses, r²SCAN+rVV10 relaxed the best, and the other functionals took its lowest structure, which they relaxed again on metals and left as it was elsewhere, so another form may be lower in them. Each value is for the lowest structure found in which the adsorbate stays whole, counted from the clean slab and the free adsorbate, and is negative for binding. A member that reacted in every start, or in effect in its lowest structure, is missing. Reactions weren't searched for and no barrier was calculated, so a member with no remark on a lower product may be only metastable too. Members can also differ in their cell, as each one's coverage shows, and unlike surfaces in their slab's thickness and in how fully they're ended."], "members": [{"member": "HF", "note": "0.8 per nm²; F bonded to the surface's Hf at 2.44 Å, hydrogen-bonded; the search also met a lower product of a reaction, at -2.23 eV in r²SCAN+rVV10; its class is unchecked against measurements", "r²SCAN+rVV10": -0.4, "rev-vdW-DF2": -0.26, "RPBE-D3": -0.13, "HSE06-D3": -0.28, "ωB97M-V": -0.29}, {"member": "NF3", "note": "0.8 per nm²; N bonded to the surface's Hf at 2.58 Å; the search also met a lower product of a reaction, at -6.27 eV in r²SCAN+rVV10; its class is unchecked against measurements", "r²SCAN+rVV10": -0.51, "rev-vdW-DF2": -0.35, "RPBE-D3": -0.2, "HSE06-D3": -0.41, "ωB97M-V": -0.5}, {"member": "SF4", "note": "0.8 per nm²; F bonded to the surface's Hf at 2.16 Å; the search also met a lower product of a reaction, at -3.08 eV in r²SCAN+rVV10; its class is unchecked against measurements", "r²SCAN+rVV10": -0.99, "rev-vdW-DF2": -0.81, "RPBE-D3": -0.53, "HSE06-D3": -0.8, "ωB97M-V": -0.91}, {"member": "SF6", "note": "0.8 per nm²; F bonded to the surface's Hf at 2.63 Å; its class is unchecked against measurements", "r²SCAN+rVV10": -0.45, "rev-vdW-DF2": -0.28, "RPBE-D3": -0.21, "HSE06-D3": -0.39, "ωB97M-V": -0.44}, {"member": "ClF3", "note": "0.8 per nm²; F bonded to the surface's Hf at 2.20 Å; the search also met a lower product of a reaction, at -3.89 eV in r²SCAN+rVV10; its class is unchecked against measurements", "r²SCAN+rVV10": -1.88, "rev-vdW-DF2": -1.7, "RPBE-D3": -1.3, "HSE06-D3": -1.47, "ωB97M-V": -1.32}, {"member": "XeF2", "note": "0.8 per nm²; F bonded to the surface's Hf at 2.24 Å; the search also met a lower product of a reaction, at -2.88 eV in r²SCAN+rVV10; its class is unchecked against measurements", "r²SCAN+rVV10": -0.98, "rev-vdW-DF2": -0.79, "RPBE-D3": -0.65, "HSE06-D3": -0.94, "ωB97M-V": -1.04}], "agreement": {"margin": 0.05, "all methods": {"on_each_member's_sign": {"agree": 6, "disagree": 0}, "on_each_pair's_order": {"agree": 12, "disagree": 0, "too_close_to_tell": 3}}, "rev-vdW-DF2 against r²SCAN+rVV10": {"on_each_member's_sign": {"agree": 6, "disagree": 0}, "on_each_pair's_order": {"agree": 13, "disagree": 0, "too_close_to_tell": 2}, "mean_difference": 0.17, "mean_absolute_difference_as_percent_of_the_mean_size": 19.6, "mean_absolute_difference_in_changes_between_members_as_percent_of_their_mean_size": 3.4}, "RPBE-D3 against r²SCAN+rVV10": {"on_each_member's_sign": {"agree": 6, "disagree": 0}, "on_each_pair's_order": {"agree": 12, "disagree": 0, "too_close_to_tell": 3}, "mean_difference": 0.365, "mean_absolute_difference_as_percent_of_the_mean_size": 42.0, "mean_absolute_difference_in_changes_between_members_as_percent_of_their_mean_size": 24.1}, "HSE06-D3 against r²SCAN+rVV10": {"on_each_member's_sign": {"agree": 6, "disagree": 0}, "on_each_pair's_order": {"agree": 12, "disagree": 0, "too_close_to_tell": 3}, "mean_difference": 0.153, "mean_absolute_difference_as_percent_of_the_mean_size": 17.7, "mean_absolute_difference_in_changes_between_members_as_percent_of_their_mean_size": 23.8}, "ωB97M-V against r²SCAN+rVV10": {"on_each_member's_sign": {"agree": 6, "disagree": 0}, "on_each_pair's_order": {"agree": 13, "disagree": 0, "too_close_to_tell": 2}, "mean_difference": 0.118, "mean_absolute_difference_as_percent_of_the_mean_size": 15.9, "mean_absolute_difference_in_changes_between_members_as_percent_of_their_mean_size": 36.6}}}]}